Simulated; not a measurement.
{"film": "amorphous InGaZnO₄ of low density (4.75 g/cm³)", "defect": "one added F", "series": "Added F atoms in amorphous InGaZnO₄ of low density (4.75 g/cm³), from site to site", "method": "Plane-wave PAW DFT in our DFT code, at the one k-point (¼, ¼, ¼) and at the film's own fixed lattice. r²SCAN found the structures, with the middle of a smooth cutoff at 330 eV in the searches and then at 540 eV. HSE06, DD-PBE0 and HISS are single points at those structures, at 510 eV. DD-PBE0 has 1/ε∞ = 0.337 of exact exchange, by the film's calculated ε∞, and HISS is a double range-separated hybrid. An even number of electrons was relaxed without spin, and then tested for a lower magnetic state in r²SCAN, but not in the hybrids. \"HSE06, relaxed\" is no single point, but has each structure converged again in HSE06. At each charge DFT relaxed starting structures about the site. Where a first round of those gave a form of the wanted sort, with an even number of electrons, a learned potential proposed more. The lowest form of that sort was taken, which needn't be the lowest in the cell. Where hops were searched, it then settled, step by step, into any lower minimum that it reaches with its charge kept, either over less than 0.2 eV or, if that minimum is no hop away, by a way no higher than its lowest hop. The film wasn't annealed about it. Only the ion F⁻ was searched, between the film's atoms or in the place of an O that it pushes out. The first starts lay within about 3.5 Å of the chosen O, and were followed wherever they relaxed to. A hop moves the defect by over 1.5 Å, or changes which anions are bonded to each other. It keeps its charge all the way, and in r²SCAN has a barrier back of at least 0.15 eV. Ways on which the charge leaves for a band weren't aimed at, and don't count. A move of under 2.5 Å counts only if the ion both loses a metal and gains one. Changing places with an O was hardly searched. A hop may only cross the void that it's in, and leaving that can take several times as much, so the lowest doesn't show how mobile it is. A hop's barrier is r²SCAN's highest saddle over the start, with no zero-point energy or correction for images. Where it has several, those within 0.1 eV of that one were tested too, and some lower ones, as where its prefactor is large. Its rate adds the waiting time over any of them that lengthens the wait by a quarter or more in some method. An untested one may still be the slowest. A rate is along that one way, and counts no time in any minimum but the start. A hop's end may fall further. A single hop may be undone, so these aren't the activation energies of diffusion. Climbing-image nudged elastic bands (NEBs) ran towards the likeliest neighbouring minima. A saddle was sought at each hump, and any that converged was relaxed down both sides, until saddles, or NEBs with no hump, joined the two ends, or a few rounds had run. The lowest hops found are given, with each sort of end in turn. Rates are from harmonic transition-state theory with quantum modes and no thermal expansion, times Skodje and Truhlar's tunnelling factor for a parabolic barrier. A prefactor is one saddle's rate divided by exp(−barrier/kT), so it includes the zero-point energy, which the barrier leaves out. Every method's rate has r²SCAN's prefactor, in which any other mode within 15 cm⁻¹ of zero counts as 15. The modes are the whole cell's, at the lower cutoff. Structures and charges are r²SCAN's. A way that was still unjoined after a few rounds of NEBs was dropped, unless those put it under every joined hop, in which case more were run. In, Ga and Zn count as bonded to O, F or N within 2.65, 2.35 and 2.5 Å, and to Cl within 0.35 more. Two anions are bonded within 2.1 Å, or 2.3 with Cl. A metal's count of O leaves out an added O₂. Its bond to O is broken or made if it passes that length by 0.15 Å on both sides.", "film's_making": "The film is modelled by 8 cubic, periodic and stoichiometric cells of 168 atoms, with no surface and no hydrogen of their own. A learned potential cooled each from a melt, at 10 K/ps from 1,900 to 700 K, in a swollen box that it then released, which left it less dense, with wider voids. r²SCAN relaxed the cells to zero pressure, though a cube keeps a shear stress of about 1 GPa, and aged them: it put a vacancy (neutral, and +2) or a proton at each O, or a hydride beside each metal atom, relaxed, undid that and relaxed again, and kept any form that was over 0.04 eV lower with no O–O or metal–metal bond. A wider search can still find lower ones. A sputtered or ALD film isn't made so, and its structure may differ.", "known_errors": "At 14 sites of seven such defects in two compositions, r²SCAN's search was repeated with about twice the starts and paths. Two, of F and Cl in an O's place, found lower starts and hadn't ended. Of the others' 14 lowest barriers, eight stayed within 0.05 eV, and six fell, by 3 to 23%, so a lower hop is often missed. Converged again in cells four times as large, in r²SCAN at the lower cutoff, 13 barriers moved by 0.06 eV (root mean square; 4% of their mean), and one of them by about 20%. Another, which moves 26 atoms, didn't converge there. At the same structures, 94 r²SCAN barriers, none of them O₂'s, differed in VASP by 0.05 eV (root mean square; 4% of their mean), and the oxide ion's by 9%. Against the RPA at the same structures, 131 barriers of F, Cl, N₂ and the oxide ion differed by 8% in r²SCAN, 4% in HSE06, 5% in DD-PBE0 and 14% in HISS (root mean squares, over their mean of 1.3 eV). These defects' prefactors weren't tested, and nor was the harmonic approximation.", "lab_check": "We know of no measured barrier or rate that is surely this defect's, so these values are unchecked.", "cell": {"atoms": "In24 Ga24 Zn24 O96", "side_Å": 13.92, "film's_density_g/cm³": 4.75}, "site": "cell 1, site 143, an O that was chosen at random, apart from its cell's others", "charges": [{"charge": "−1", "start": {"it_is": "a fluoride ion", "its_anions": [{"atom": "F", "its_metals_(and_how_many_O_each_has)": "Zn at 2.02 Å (3 O), In at 2.17 Å (4 O)", "Bader_charge_e": -0.8}]}, "search": "21 relaxations at neighbouring places, 14 NEBs and 14 saddles, some of which may be the same", "hops": [{"hop": "F moves to another place", "its_move_Å": 2.53, "its_metals": {"kept": "In", "lost": "Zn", "gained": "InZn"}, "saddles_on_the_way": 2, "film's_change": {"furthest_move": "F by 2.53 Å", "move_over_0.5_Å": "1 F and 2 O", "bonds_broken": "1 In–O and 1 Zn–O", "bonds_made": "1 In–O and 1 Zn–O"}, "saddle": {"its_unstable_mode_moves_most": "O", "its_anions": [{"atom": "F", "its_metals_(and_how_many_O_each_has)": "Zn at 2.05 Å (3 O), In at 2.14 Å (4 O)", "Bader_charge_e": -0.8}], "moving_O's_metals": "Zn at 1.85 Å (4 O), Zn at 1.96 Å (4 O), In at 2.04 Å (4 O)", "atoms_within_3.5_Å_of_the_moving_O_xyz": "O 0.00 0.00 0.00; Zn -1.32 0.65 -1.12; Zn 1.53 1.06 -0.63; In 0.06 -1.38 1.50; O 0.11 2.41 -0.74; F -1.95 -1.71 0.84; O 1.85 -1.97 0.49; O 2.81 0.80 0.83; In -0.88 2.79 1.12; O -0.91 0.78 -3.03; In 1.58 -2.46 -1.48; O 0.88 -0.21 3.15; O -0.28 -2.24 -2.44; O -3.20 0.37 -1.19", "imaginary_wavenumber_cm⁻¹": 97}, "end": {"it_is": "a fluoride ion", "its_anions": [{"atom": "F", "its_metals_(and_how_many_O_each_has)": "In at 2.22 Å (4 O), Zn at 2.30 Å (4 O), In at 2.40 Å (5 O)", "Bader_charge_e": -0.81}]}, "end_over_the_start_eV": {"r²SCAN": 0.45, "HSE06": 0.51, "DD-PBE0": 0.54, "HISS": 0.57, "HSE06, relaxed": 0.51}, "barrier_eV": {"r²SCAN": 0.69, "HSE06": 0.66, "DD-PBE0": 0.67, "HISS": 0.68, "HSE06, relaxed": 0.66}, "barrier's_range_across_methods": {"eV": 0.03, "percent_of_their_mean": 5}, "zero-point_change_eV": 0.0, "other_saddles_that_slow_it": [{"over_r²SCAN's_highest_eV": {"r²SCAN": -0.11, "HSE06": -0.1, "DD-PBE0": -0.07, "HISS": -0.07}, "imaginary_wavenumber_cm⁻¹": 68, "zero-point_change_eV": -0.01, "prefactor_THz": {"100 °C": 2.7, "250 °C": 2.6, "400 °C": 2.6}}], "rates": {"100 °C": {"prefactor_THz": 2.7, "log10_of_the_rate_per_second": {"r²SCAN": 3.1, "HSE06": 3.5, "DD-PBE0": 3.3, "HISS": 3.3, "HSE06, relaxed": 3.6}, "range_in_decades": 0.4}, "250 °C": {"prefactor_THz": 2.9, "log10_of_the_rate_per_second": {"r²SCAN": 5.8, "HSE06": 6.1, "DD-PBE0": 5.9, "HISS": 5.9, "HSE06, relaxed": 6.1}, "range_in_decades": 0.3}, "400 °C": {"prefactor_THz": 3.0, "log10_of_the_rate_per_second": {"r²SCAN": 7.3, "HSE06": 7.5, "DD-PBE0": 7.3, "HISS": 7.3, "HSE06, relaxed": 7.5}, "range_in_decades": 0.2}}, "notes": ["Its rates count the other saddle given too, while the barrier and the prefactor beside them are those of r²SCAN's highest alone. A height over it is from single points at both saddles, as the search left them, with spin tested only at a narrow gap. Relaxed HSE06 takes HSE06's."]}, {"hop": "F moves to another place", "its_move_Å": 2.97, "its_metals": {"kept": "none", "lost": "InZn", "gained": "InZn2"}, "saddles_on_the_way": 1, "film's_change": {"furthest_move": "F by 2.97 Å", "move_over_0.5_Å": "1 F and 1 O", "bonds_broken": "1 Zn–O"}, "saddle": {"its_unstable_mode_moves_most": "F", "its_anions": [{"atom": "F", "its_metals_(and_how_many_O_each_has)": "Zn at 2.02 Å (4 O), In at 2.22 Å (4 O), In at 2.30 Å (4 O)", "Bader_charge_e": -0.81}], "atoms_within_3.5_Å_of_the_moving_F_xyz": "F 0.00 0.00 0.00; Zn -1.25 1.57 -0.18; In 1.53 -1.45 -0.68; In 0.21 -0.13 2.29; O 1.93 -0.91 1.30; O -0.11 -1.51 -2.01; O -1.13 1.39 1.83; O -0.86 1.64 -2.14; Zn 1.86 2.30 -0.11; Ga -0.96 -0.06 -2.84; O 0.23 3.16 0.08; O 2.51 -0.47 -2.24; O -3.15 1.20 -0.43", "imaginary_wavenumber_cm⁻¹": 116}, "end": {"it_is": "a fluoride ion", "its_anions": [{"atom": "F", "its_metals_(and_how_many_O_each_has)": "Zn at 1.97 Å (3 O), Zn at 2.15 Å (4 O), In at 2.21 Å (4 O)", "Bader_charge_e": -0.8}]}, "end_over_the_start_eV": {"r²SCAN": 0.42, "HSE06": 0.42, "DD-PBE0": 0.42, "HISS": 0.4, "HSE06, relaxed": 0.42}, "barrier_eV": {"r²SCAN": 0.89, "HSE06": 0.93, "DD-PBE0": 0.96, "HISS": 0.97, "HSE06, relaxed": 0.93}, "barrier's_range_across_methods": {"eV": 0.08, "percent_of_their_mean": 9}, "zero-point_change_eV": -0.01, "rates": {"100 °C": {"prefactor_THz": 2.7, "log10_of_the_rate_per_second": {"r²SCAN": 0.4, "HSE06": -0.2, "DD-PBE0": -0.5, "HISS": -0.7, "HSE06, relaxed": -0.1}, "range_in_decades": 1.1}, "250 °C": {"prefactor_THz": 2.7, "log10_of_the_rate_per_second": {"r²SCAN": 3.9, "HSE06": 3.5, "DD-PBE0": 3.2, "HISS": 3.1, "HSE06, relaxed": 3.5}, "range_in_decades": 0.8}, "400 °C": {"prefactor_THz": 2.6, "log10_of_the_rate_per_second": {"r²SCAN": 5.8, "HSE06": 5.4, "DD-PBE0": 5.3, "HISS": 5.2, "HSE06, relaxed": 5.5}, "range_in_decades": 0.6}}}], "barriers_of_the_other_hops_that_were_found,_in_r²SCAN_at_the_lower_cutoff_eV": [1.29, 1.39, 1.5, 1.71, 1.8, 1.82, 1.84]}], "note_on_the_runs": "A run of rough relaxations has up to four, with the time of all and the steps of the longest.", "run_times": ["rough r²SCAN relaxations of a search, in our DFT code, 6 runs (169 atoms): 642 to 3,686 s each on 4 vCPUs (AMD EPYC, Intel Xeon).", "rough r²SCAN bands, with their saddles and descents, in our DFT code, 14 runs (169 atoms): 598 to 6,544 s each on 4 vCPUs (AMD EPYC, AMD EPYC 9755, Intel Xeon).", "r²SCAN saddle search and single point, in our DFT code, 2 runs (169 atoms): 328 to 379 s each on 8 vCPUs (AMD EPYC, AMD EPYC 9755).", "single points in HSE06, DD-PBE0, HISS, with the search for lower states, in our DFT code, 4 runs (169 atoms): 47 to 56 s each on one H100.", "HSE06 saddle search and single point, in our DFT code, 2 runs (169 atoms): 34 to 36 s each on one H100.", "r²SCAN relaxation and single point, in our DFT code, 2 runs (169 atoms): 227 to 246 s each on 8 vCPUs (AMD EPYC).", "HSE06 relaxation and single point, in our DFT code, 2 runs (169 atoms): 24 to 27 s each on one H100.", "the whole cell's rough r²SCAN force constants, by finite differences, in our DFT code, 4 runs (169 atoms): 256 to 299 s each on one H100.", "single points in r²SCAN, HSE06, DD-PBE0, HISS, with the search for lower states, in our DFT code, 2 runs (169 atoms): 44 to 46 s each on one H100."]}